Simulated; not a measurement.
{"reaction": "MoO2(acac)2 + BH3 → MoH(O)2(acac) + BH2OC(CH3)(CHC(CH3)(O))", "what": "Exchange of ligands in the gas: acac on Mo changes places with H on the B of BH3.", "abbreviations": {"acac": "acetylacetonate, C5H7O2"}, "about": "One reaction of two uncharged molecules in the gas. The first is a precursor for atomic layer or chemical vapour deposition, a fragment of one or the product of its earlier exchanges, and the other a co-reactant, etchant, by-product or radical that it may meet. Such reactions run where doses overlap, and are only analogues of those on a surface. The reaction was listed by rule, so the same pair may react faster in another way, and its molecules may never have been made. Each is taken as a monomer, though some, such as BH3 and many of Al's, dimerise. Formulas show which atoms are joined, and no multiple bonds.", "method": {"program": "PySCF 2.15.1, in Gaussian basis sets with density fitting. Elements beyond Kr have scalar-relativistic core potentials, and lighter ones no relativity.", "search": "The learned potential OrbMol-v2 searched each molecule's shapes, conformers and spins. It sought the path from random guesses with the bonds half made, and by drawing the free molecules together, and followed each saddle down on both sides. Isomers of one complex are taken to interconvert freely.", "structures": "The lowest few forms of each molecule and the lowest path's saddles were relaxed in ωB97X-D3(BJ), in def2-TZVP with def2-SVP on C and H. So were that path's intermediates, and the reactants' complex and the deepest one where the potential binds them by over 34 kJ/mol, in one whole spin. That functional also gave the harmonic vibrations (by finite differences), the dipoles, the Mayer bond orders and the Hirshfeld charges, whose free atoms are spherical, spin-restricted Hartree–Fock ones. A structure that is marked as repeated is ωB97X-V's instead, as are its vibrations.", "energies": "Single points on those structures in def2-TZVPD, with no counterpoise correction. ωB97M-V is the main method, and each molecule has the spin that is lowest in it. Open shells are unrestricted, and so is a singlet saddle, pair's complex or molecule with a partly filled d shell, where ωB97X-D3(BJ) finds that lower. Those states were tested for stability only in that functional, from which the others start. The d⁰ molecules of Cr, Ru and Os were tested too, unless a doubt says otherwise, but are taken as open shells only where all four functionals prefer that by 8 kJ/mol or more, since exact exchange favours it. Other singlet molecules are restricted and untested. r²SCAN has no exact exchange, and usually puts barriers too low. Spin–orbit coupling is left out, but for the levels of free O, OH and halogen atoms, which are from separate first-order PBE0 runs in our DFT code.", "thermal_terms": "Ideal gases at 1 bar, of rigid rotors with unscaled harmonic vibrations, each in one conformer. The entropy of modes under about 100 cm⁻¹ is damped by Grimme's formula. All the methods share these terms.", "rates": "Transition-state theory from the free reactants over each saddle, with Eckart's tunnelling. That is in series with their meeting, as hard spheres 5 Å across, and with the products' parting, by detailed balance with such a meeting (or for a single product, with its falling apart at kT/h). They're forward rates, in the limit of high pressure, with any complex in a steady state. An error of 10 kJ/mol changes one eightfold at 300 °C. The shared entropies' error can be tenfold too, and isn't in the spread."}, "known_errors": ["Against measurements on small molecules, ωB97M-V missed three of our five marks. Its reaction enthalpies are off by 7 kJ/mol on average (8%) in 27 cases with no transition metal, which passed, and by 20 (24%) in 14 with one, which missed. Its 16 rates of abstraction are off threefold on average, which passed. Its 12 other rates are off twentyfold, and their changes between like cases by 106%, which missed. The worst are its only two of transition metals: Ti(NMe2)4 with NH3 is ten million times too slow, for no known reason, and Fe(CO)4 with H2, which changes spin, 20,000 times too fast. Its 20 activation energies are off by 7 kJ/mol (42%), which missed. In that order CCSD(T), which lacks that Ti case, is off by 6%, 16%, elevenfold, eightfold and 21%. Four more cases have no calculated rate. Nearly all the rates are of silanes and germanes, and none is of Mo, W, Ru, Rh or Ir, nor of an exchange between centres, a silylation, an addition to an oxo or a transfer of O.", "In 47 random cases with a rate, most of them small, a separate search from other random starts gave one over ten times higher in 1 (2%), by 300,000 times, and over ten times lower in 2.", "DFT refines only the potential's lowest saddle for a stage, unless that fails. "], "molecules": {"MoO2(acac)2": {"spin": "singlet", "reacting_bonds": ["Mo–O 2.00 Å, order 0.58; summed over that group's 2 donor atoms, 0.95"], "charges_e": ["Mo +0.93"], "dipole_D": 7.13, "symmetry_number": 2}, "BH3": {"spin": "singlet", "reacting_bonds": ["B–H 1.20 Å, order 0.98"], "charges_e": ["B +0.18"], "dipole_D": 0.0, "symmetry_number": 6}, "MoH(O)2(acac)": {"spin": "singlet", "reacting_bonds": ["Mo–H 1.70 Å, order 0.92"], "charges_e": ["Mo +0.86"], "dipole_D": 7.34, "symmetry_number": 1}, "BH2OC(CH3)(CHC(CH3)(O))": {"spin": "singlet", "reacting_bonds": ["B–O 1.53 Å, order 0.79; summed over that group's 2 donor atoms, 1.58"], "charges_e": ["B +0.06"], "dipole_D": 5.1, "symmetry_number": 1}}, "reaction_enthalpy_at_298_K_kJ_mol": {"ωB97M-V": -64.3, "PW6B95-D3(BJ)": -66.9, "PBE0-D3(BJ)": -71.3, "r²SCAN-D4": -50.9, "range": "20.4 kJ/mol, 32% of their mean size", "signs": "agree"}, "of_which_zero_point_kJ_mol": 12.8, "reaction_entropy_at_298_K_J_mol_K": 38.4, "ωB97M-V_reaction_free_energy_at_1_bar_kJ_mol": {"100 °C": -79.1, "200 °C": -83.2, "300 °C": -87.2, "400 °C": -91.2}, "paths": [{"whole_spin": "singlet", "tries": 208, "path": "The lowest found. A lower one may exist.", "stages": [{"repeated": "So it was repeated in ωB97X-V, which gave any structure and vibrations here. ", "saddle_between": "the reactants' complex and an intermediate with both the old and the new bonds, by descents on the potential, whose saddle is like this one", "imaginary_mode_cm-1": "145i", "enthalpy_over_the_free_reactants_at_298_K_kJ_mol": {"ωB97M-V": -20.1, "PW6B95-D3(BJ)": -28.5, "PBE0-D3(BJ)": -28.4, "r²SCAN-D4": -27.4, "range": "8.4 kJ/mol, 32% of their mean size", "signs": "agree"}, "of_which_zero_point_kJ_mol": 14.7, "entropy_at_298_K_J_mol_K": -164.6, "parting": ["Mo–O 2.16 Å, order 0.27; summed over that group's 2 donor atoms, 0.57", "B–H 1.23 Å, order 0.79"], "forming": ["Mo–H 2.24 Å, order 0.22", "B–O 1.58 Å, order 0.52"], "other_bonds_between_the_two": ["Mo–B 2.81 Å, order 0.14"], "charge_on_the_first_reactants_atoms_e": 0.29, "structure_Å": "Mo 0.00 0.00 0.00; C 1.89 -2.24 -3.65; H 1.08 -2.34 -4.40; H 2.49 -3.17 -3.68; H 2.52 -1.38 -3.91; C 1.27 -2.04 -2.29; O 1.37 -0.92 -1.75; C 0.59 -3.16 -1.69; H 0.50 -4.08 -2.27; C 0.15 -3.19 -0.40; C -0.43 -4.41 0.24; H 0.14 -4.65 1.16; H -1.47 -4.21 0.55; H -0.40 -5.26 -0.45; O 0.23 -2.11 0.38; C 1.88 3.08 -2.43; H 1.54 2.63 -3.38; H 1.16 3.87 -2.16; H 2.88 3.51 -2.56; C 1.86 2.02 -1.36; O 0.69 1.53 -1.14; C 3.02 1.64 -0.70; H 3.96 2.13 -0.97; C 3.03 0.68 0.33; C 4.30 0.33 1.05; H 4.50 -0.74 0.91; H 4.16 0.50 2.13; H 5.16 0.92 0.70; O 1.99 0.06 0.72; O -1.21 -0.42 -1.08; O -0.77 1.07 1.01; B -0.08 -2.05 1.92; H -1.22 -2.42 2.12; H 0.02 -0.83 2.08; H 0.78 -2.63 2.54"}, {"saddle_between": "an intermediate with both the old and the new bonds and the products' complex, by descents on the potential, whose saddle is like this one", "imaginary_mode_cm-1": "82i", "enthalpy_over_the_free_reactants_at_298_K_kJ_mol": {"ωB97M-V": -13.5, "PW6B95-D3(BJ)": -13.3, "PBE0-D3(BJ)": -9.8, "r²SCAN-D4": 3.1, "range": "16.6 kJ/mol, 167% of their mean size", "signs": "differ"}, "of_which_zero_point_kJ_mol": 10.4, "entropy_at_298_K_J_mol_K": -148.2, "parting": ["Mo–O 2.34 Å, order 0.16", "B–H 2.06 Å, order 0.12"], "forming": ["Mo–H 1.72 Å, order 0.83", "B–O 1.39 Å, order 1.12"], "charge_on_the_first_reactants_atoms_e": 0.05, "structure_Å": "Mo 0.00 0.00 0.00; C -3.05 3.27 0.74; H -3.16 3.99 1.56; H -2.72 3.78 -0.18; H -4.03 2.81 0.53; C -2.07 2.17 1.07; O -1.61 1.52 0.10; C -1.75 1.89 2.43; H -2.21 2.50 3.20; C -1.01 0.79 2.81; C -0.84 0.43 4.26; H -1.35 1.14 4.93; H 0.23 0.39 4.50; H -1.24 -0.58 4.43; O -0.41 -0.02 2.00; C 1.79 2.97 2.73; H 2.69 3.62 2.77; H 2.06 1.94 2.99; H 1.07 3.37 3.47; C 1.18 3.02 1.36; O 1.01 1.98 0.73; C 0.80 4.33 0.84; H 0.98 5.18 1.51; C 0.21 4.63 -0.34; C -0.20 6.03 -0.69; H -1.29 6.05 -0.90; H 0.31 6.33 -1.62; H 0.03 6.74 0.10; O -0.14 3.76 -1.30; O -1.00 -1.17 -0.65; O 1.54 -0.66 -0.02; B 0.67 2.87 -1.99; H 0.18 2.40 -2.97; H 1.84 2.82 -1.73; H 0.21 0.94 -1.42"}], "lowest_complexes_found": [{"what": "the products' complex", "enthalpy_over_the_free_reactants_at_298_K_kJ_mol": {"ωB97M-V": -110.0, "PW6B95-D3(BJ)": -113.3, "PBE0-D3(BJ)": -116.2, "r²SCAN-D4": -98.3, "range": "17.9 kJ/mol, 16% of their mean size", "signs": "agree"}, "entropy_at_298_K_J_mol_K": -140.1, "parting": ["Mo–O 3.64 Å, order 0.00", "B–H 3.51 Å, order 0.00"], "forming": ["Mo–H 1.70 Å, order 0.94", "B–O 1.51 Å, order 0.85; summed over that group's 2 donor atoms, 1.69"], "other_bonds_between_the_two": ["Mo–H 2.30 Å, order 0.14"], "charge_on_the_first_reactants_atoms_e": 0.22}, {"what": "the reactants' complex", "enthalpy_over_the_free_reactants_at_298_K_kJ_mol": {"ωB97M-V": -75.3, "PW6B95-D3(BJ)": -88.9, "PBE0-D3(BJ)": -93.1, "r²SCAN-D4": -98.0, "range": "22.7 kJ/mol, 26% of their mean size", "signs": "agree"}, "entropy_at_298_K_J_mol_K": -145.9, "parting": ["Mo–O 1.96 Å, order 0.71; summed over that group's 2 donor atoms, 1.12", "B–H 1.22 Å, order 0.96"], "forming": ["Mo–H 3.48 Å, order 0.00", "B–O 3.26 Å, order 0.00"], "other_bonds_between_the_two": ["O–B 1.58 Å, order 0.56"], "charge_on_the_first_reactants_atoms_e": 0.38}, {"what": "an intermediate with both the old and the new bonds", "enthalpy_over_the_free_reactants_at_298_K_kJ_mol": {"ωB97M-V": -38.2, "PW6B95-D3(BJ)": -50.4, "PBE0-D3(BJ)": -54.7, "r²SCAN-D4": -49.7, "range": "16.5 kJ/mol, 34% of their mean size", "signs": "agree"}, "entropy_at_298_K_J_mol_K": -157.4, "parting": ["Mo–O 1.96 Å, order 0.65", "B–H 1.24 Å, order 0.68"], "forming": ["Mo–H 2.10 Å, order 0.25", "B–O 1.53 Å, order 0.74"], "charge_on_the_first_reactants_atoms_e": 0.33}]}], "rates": {"°C": [100, 200, 300, 400], "log10_rate_constant_cm3_per_molecule_and_s": {"ωB97M-V": [-12.5, -12.9, -13.1, -13.2], "PW6B95-D3(BJ)": [-12.3, -12.6, -12.8, -12.9], "PBE0-D3(BJ)": [-12.8, -12.9, -13.0, -13.1], "r²SCAN-D4": [-14.6, -14.3, -14.1, -14.0], "range": [2.3, 1.7, 1.3, 1.1]}, "ωB97M-V_log10_chance_per_collision": [-3.3, -3.7, -3.9, -4.1], "ωB97M-V_limited_at_300_°C_by": "a saddle", "ωB97M-V_tunnelling_factor_at_the_highest_saddle": [1.0, 1.0, 1.0, 1.0]}, "doubts": ["Some of these results are doubtful; see the notes after them."], "notes_on_the_results": {"doubts": ["Its highest saddle lies below the free reactants in electronic energy, where transition-state theory overstates the rate. No barrier was sought on the way into the complex before it."]}, "run_times": ["search over shapes, conformers and spins, with the learned potential OrbMol-v2 (31 atoms): 189 s on 16 vCPUs (AMD EPYC).", "ωB97X-D3(BJ) relaxations and vibrations, and single points in four functionals, in PySCF (31 atoms): 3,719 s on 32 vCPUs (AMD EPYC).", "search over shapes, conformers and spins, with the learned potential OrbMol-v2, 3 runs (4 to 18 atoms): 12 to 60 s each on 4 vCPUs (AMD EPYC, Intel Xeon).", "ωB97X-D3(BJ) relaxations and vibrations, and single points in four functionals, in PySCF (4 atoms): 14 s on 4 vCPUs (AMD EPYC).", "ωB97X-D3(BJ) relaxations and vibrations, and single points in four functionals, in PySCF, 2 runs (17 to 18 atoms): 438 to 1,320 s each on 8 vCPUs (AMD EPYC, Intel Xeon).", "search for a reaction's path, with the learned potential OrbMol-v2, 2 runs (35 atoms): 3,020 to 3,254 s each on 16 vCPUs (AMD EPYC).", "ωB97X-D3(BJ) saddle search and vibrations, and single points in four functionals, in PySCF, 2 runs (35 atoms): 6,749 to 7,367 s each on 32 vCPUs (AMD EPYC).", "ωB97X-V saddle search and vibrations, and single points in four functionals, in PySCF (35 atoms): 10,200 s on 32 vCPUs (AMD EPYC).", "ωB97X-D3(BJ) relaxation of a complex, its vibrations, and single points in four functionals, in PySCF, 3 runs (35 atoms): 5,567 to 7,412 s each on 32 vCPUs (AMD EPYC, Intel Xeon)."]}